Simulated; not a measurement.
{"material": "amorphous Si₇₆Al₁₇Mg₇ oxide", "family": "silicate, aluminate and oxynitride glasses", "design": {"Al": 17, "Mg": 7, "Sr": 0, "La": 0, "Y": 0, "Sc": 0, "Ta": 0, "Ti": 0, "nitrogen": 0}, "nominal_atomic_percent": {"Si": 26.71, "Al": 5.97, "Mg": 2.46, "O": 64.85}, "method": "One small cell of this glass, which a learned potential quenched from the melt. r²SCAN in the DFT code relaxed the atoms without spin, in a cell whose volume the potential had set, and HSE06 was run on the result. A gap lies between a cell's highest filled and lowest empty levels at Γ, so tail and defect states count. The formation energy is from the elements' crystals and O₂ and N₂ molecules, with no correction. The quench is many orders of magnitude faster than any real melt's, and the glass has no hydrogen or pores, so a deposited film may be denser or lighter. This composition may crystallise or unmix when it is really melted.", "check_against_measurements": "None of these values has been checked against measurements.", "atoms_in_the_cell": {"Al": 4, "Mg": 2, "O": 50, "Si": 21}, "shows_crystalline_order": false, "formation_energy_ev_per_atom": -2.939, "r2scan_gap_ev": 4.894, "hse06_gap_ev": 5.986, "relaxation": {"converged": true, "steps": 9, "energy_change_ev": -0.071, "largest_force_left_ev_per_angstrom": 0.035}, "structure_from_the_learned_potential": {"cubic_cell_side_angstrom": 10.412, "positions_angstrom": {"Al": [[6.172, 0.435, 4.012], [8.851, 6.768, 1.828], [3.789, 1.687, 2.224], [2.388, 2.752, 6.847]], "Mg": [[0.812, 2.252, 3.615], [1.399, 3.865, 9.316]], "O": [[3.671, 7.352, 9.5], [5.508, 6.048, 0.323], [5.439, 1.911, 9.183], [5.786, 4.161, 4.684], [7.704, 3.302, 9.347], [1.686, 5.654, 8.842], [2.209, 1.088, 2.896], [9.147, 2.36, 6.065], [6.209, 3.458, 7.173], [3.828, 10.181, 1.737], [1.185, 3.062, 5.301], [6.18, 7.377, 8.544], [9.956, 9.208, 9.322], [9.969, 7.557, 7.194], [4.485, 7.803, 2.539], [7.736, 6.348, 6.678], [1.435, 9.341, 7.625], [2.66, 6.07, 3.321], [2.576, 1.044, 6.632], [8.024, 5.455, 0.467], [9.488, 8.227, 1.278], [5.343, 1.923, 3.186], [4.783, 10.198, 4.804], [1.344, 7.606, 0.182], [9.905, 5.535, 2.34], [7.486, 1.228, 7.708], [3.829, 3.77, 2.765], [6.292, 4.208, 2.08], [3.566, 7.855, 5.037], [9.617, 2.802, 2.674], [3.212, 0.37, 9.139], [1.07, 10.004, 1.014], [9.408, 10.142, 6.822], [0.706, 3.158, 7.674], [2.811, 5.473, 0.776], [9.878, 4.989, 6.149], [3.625, 2.216, 0.621], [6.005, 8.172, 6.014], [1.429, 3.849, 2.237], [2.998, 2.925, 8.634], [2.061, 8.691, 3.059], [3.691, 3.654, 6.132], [3.992, 9.281, 7.19], [7.513, 0.63, 5.073], [5.182, 5.775, 6.692], [10.07, 3.904, 0.195], [9.228, 5.408, 8.616], [7.196, 6.739, 2.362], [5.576, 8.691, 0.322], [6.313, 9.882, 2.572]], "Si": [[10.344, 3.43, 6.276], [6.621, 5.621, 1.377], [8.725, 4.451, 9.78], [2.191, 10.022, 2.162], [2.778, 10.245, 7.646], [5.153, 4.238, 6.21], [3.834, 1.848, 9.495], [2.691, 4.87, 2.251], [10.214, 4.036, 1.901], [4.586, 8.926, 5.744], [0.233, 8.759, 0.313], [9.25, 6.112, 7.143], [8.386, 0.939, 6.375], [2.357, 6.519, 9.953], [6.683, 2.468, 8.343], [5.158, 9.109, 1.816], [5.231, 7.384, 9.833], [3.192, 7.592, 3.511], [5.408, 3.583, 3.257], [6.276, 6.919, 6.988], [10.266, 9.077, 7.721]]}}, "structure_relaxed_by_dft": {"cubic_cell_side_angstrom": 10.412, "positions_angstrom": {"Al": [[6.197, 0.407, 4.01], [8.865, 6.788, 1.852], [3.794, 1.688, 2.207], [2.376, 2.758, 6.826]], "Mg": [[0.82, 2.296, 3.59], [1.418, 3.911, 9.287]], "O": [[3.677, 7.329, 9.496], [5.508, 6.039, 0.362], [5.436, 1.912, 9.21], [5.795, 4.158, 4.689], [7.722, 3.29, 9.321], [1.647, 5.708, 8.811], [2.218, 1.094, 2.898], [9.149, 2.347, 6.083], [6.171, 3.429, 7.175], [3.842, 10.199, 1.73], [1.152, 3.079, 5.29], [6.19, 7.318, 8.563], [9.962, 9.187, 9.34], [9.957, 7.557, 7.214], [4.491, 7.841, 2.546], [7.73, 6.335, 6.665], [1.434, 9.325, 7.639], [2.678, 6.089, 3.276], [2.537, 1.049, 6.615], [8.031, 5.424, 0.492], [9.492, 8.256, 1.314], [5.336, 1.922, 3.194], [4.803, 10.156, 4.78], [1.368, 7.619, 0.223], [9.934, 5.557, 2.333], [7.456, 1.201, 7.708], [3.829, 3.77, 2.756], [6.3, 4.201, 2.1], [3.575, 7.822, 5.045], [9.615, 2.817, 2.665], [3.2, 0.397, 9.107], [1.067, 10.026, 1.028], [9.411, 10.145, 6.85], [0.712, 3.156, 7.67], [2.78, 5.426, 0.721], [9.866, 4.985, 6.166], [3.592, 2.217, 0.608], [5.999, 8.167, 6.044], [1.429, 3.856, 2.245], [3.021, 2.96, 8.608], [2.081, 8.715, 3.072], [3.684, 3.636, 6.086], [3.976, 9.297, 7.174], [7.53, 0.614, 5.075], [5.164, 5.763, 6.693], [10.085, 3.92, 0.189], [9.204, 5.421, 8.629], [7.214, 6.727, 2.383], [5.587, 8.681, 0.315], [6.342, 9.895, 2.542]], "Si": [[10.334, 3.428, 6.288], [6.64, 5.608, 1.396], [8.728, 4.445, 9.783], [2.206, 10.032, 2.161], [2.758, 10.257, 7.626], [5.136, 4.223, 6.211], [3.826, 1.864, 9.472], [2.695, 4.875, 2.222], [10.215, 4.047, 1.895], [4.585, 8.907, 5.746], [0.238, 8.766, 0.336], [9.245, 6.11, 7.154], [8.385, 0.934, 6.397], [2.34, 6.529, 9.936], [6.677, 2.454, 8.349], [5.177, 9.122, 1.807], [5.232, 7.364, 9.849], [3.204, 7.603, 3.512], [5.399, 3.578, 3.274], [6.268, 6.897, 6.995], [10.265, 9.071, 7.736]]}}, "run_times": ["a learned potential's quench at 7 K/ps in LAMMPS, 4 melts to a run, 4 runs (401 atoms): 4,045 to 4,812 s each on 4 vCPUs (AMD EPYC).", "a learned potential's quench of 6 small cells in LAMMPS (77 atoms): 207 s on 4 vCPUs (AMD EPYC).", "r²SCAN relaxation, 6 runs (77 to 82 atoms): 17 to 160 s each on 16 vCPUs (AMD EPYC, Intel Xeon).", "r²SCAN single point, 6 runs (77 to 82 atoms): 8 to 16 s each on 16 vCPUs (Intel Xeon).", "HSE06 single point, 6 runs (77 to 82 atoms): 17 to 57 s each on 16 vCPUs (AMD EPYC, Intel Xeon)."]}